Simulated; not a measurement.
{"material": "I4/mmm Ba₄Sb₂O(001) on R-3m Bi₂Te₃(0001)", "family": "junctions of semiconductors and insulators", "design": {"substrate": "Bi2Te3", "film": "Ba4Sb2O", "fit": 1}, "method": "One abrupt interface between two stoichiometric slabs in vacuum, at 0 K, with the film strained to the substrate. Indices are on the axes of each space group's standard setting. Each crystal was relaxed beforehand in r²SCAN+rVV10 in VASP. The learned potential PET-MAD ranked its faces and endings, and with D3 chose the arrangement, and but for magnetic metals and some other magnets set the film's thinning and inner displacements and each slab's far face, which DFT holds as they are. r²SCAN+rVV10 in our DFT code (PAW, 480 eV, dipole correction) relaxed up to 6 Å on each side of the interface, and the same atoms of each slab alone, for up to three pairs of endings. The values are those of the pair with the highest work of separation less the cost of its two cuts, which is the potential's less what the bare slabs gain in DFT. Band edges are those of the unstrained bulk crystals in HSE06, plus any spin–orbit shift, lined up by the atoms' potentials in each slab's middle, and followed to the interface along any field there. The spin–orbit shifts of Bi₂Te₃ are HSE06's own, on that build. They're how far the whole zone's edges move, against the mean potential, when the coupling is turned on. The spin–orbit shifts of Ba₄Sb₂O are from r²SCAN in VASP.", "check_against_measurements": {"summary": "The valence offsets were compared with published measurements on 103 pairs, whatever face was measured, and the conduction offsets on 40, many of them derived from measured gaps. They were 0.91 and 0.93 eV off (root mean square). Half of the valence offsets were within 0.38 eV, but 19 missed by over 1 eV, and the worst by 3.9 eV. Sorted afterwards, those with a face that is said to be made neutral by a partly filled plane, or with a warning of a field, did no better than predicting no change, and those with a gap of over 6 eV were about 1.2 eV off. The work and the dipole are unchecked. About a fifth of the library was added after this comparison: most of its magnets, ordered alloys and semimetals, every crystal of over 24 atoms, and those with Pr, Nd or a noble gas.", "properties": {"valence offset": {"bar": "missed, with a mean error in a change of 0.92 eV, against a bar of 0.35 and 1.76 for predicting no change", "least_change_taken_as_resolved": "0.95 eV"}, "conduction offset": {"bar": "missed, with a mean error in a change of 0.70 eV, against a bar of 0.35 and 1.42 for predicting no change", "least_change_taken_as_resolved": "0.95 eV"}}}, "known_limit": "Our DFT code often warns that a k-mesh, which is shifted off Γ, lacks the crystal's symmetry. For 107 bulk crystals with that warning, the HSE06 gaps were within 0.1 eV of VASP's. Its effect on the slabs is untested.", "warnings": ["Nothing tests how far the two crystals would react in time, or whether this interface could be grown. Other faces, endings or oxygen contents can give very different values."], "caution": "Some of these results are doubtful; see the notes after them.", "substrate": {"formula": "Bi2Te3", "space_group": "R-3m", "lattice_lengths_A": [4.393, 4.393, 31.582], "face": "(0001)", "cells_in_the_ending": 1, "outer_planes_before_relaxing": "Te, Bi at 1.7 Å", "on_the_relaxed_bare_face": "each element's outermost atom lies at a depth of 0.0 Å for Te and 1.7 Å for Bi", "hse06_gap_eV": 0.08, "r2scan_rvv10_gap_without_spin_orbit_coupling_eV": 0.72, "spin_orbit_coupling_included": true, "bare_ionisation_energy_eV": 5.3, "bare_electron_affinity_eV": 5.22}, "film": {"formula": "Ba4Sb2O", "space_group": "I4/mmm", "lattice_lengths_A": [5.251, 5.251, 18.231], "face": "(001)", "cells_in_the_ending": 1, "outer_planes_before_relaxing": "Ba, Sb at 0.6 Å", "on_the_relaxed_bare_face": "each element's outermost atom lies at a depth of 0.0 Å for Ba, 0.5 Å for Sb and 2.6 Å for O", "note": "The lattice lengths are the unstrained crystal's, and the bare levels the strained film's.", "hse06_gap_eV": 0.96, "r2scan_rvv10_gap_without_spin_orbit_coupling_eV": 0.91, "spin_orbit_coupling_included": true, "bare_ionisation_energy_eV": 3.51, "bare_electron_affinity_eV": 2.55}, "fit": "3 cells of Ba₄Sb₂O(001) on 5 of Bi₂Te₃(0001), with [1-10] along [10-10], in 83.6 Å² and 138 atoms; the film is strained by +2.5% and −1.4% in the plane and −0.1% along its normal", "values": {"valence_offset_eV": null, "conduction_offset_eV": null, "work_of_separation_J_per_m2": 0.44, "shortest_distance_across_A": 3.5, "interface_dipole_eV": null, "alignment": null}, "standard_errors": {"valence_offset_eV": null, "conduction_offset_eV": null, "interface_dipole_eV": null}, "definitions": {"valence_offset_eV": "The film's valence edge less the substrate's.", "conduction_offset_eV": "The film's conduction edge less the substrate's.", "work_of_separation_J_per_m2": "The energy to part the interface into two relaxed slabs, with the film still strained.", "shortest_distance_across_A": "The shortest distance between an atom of the substrate and one of the film.", "interface_dipole_eV": "How far joining raises the film's levels against the substrate's, from where a common vacuum level puts them.", "standard_errors": "Rough allowances for tied endings, a field in a slab, charge in r²SCAN's bands or a semimetal's gap on the k-mesh. They aren't statistical, and leave out the method's own error."}, "search": ["the learned potential PET-MAD, with D3's dispersion, relaxed 32 placings, and has a work of separation of 0.52 J/m² for this one", "Bi₂Te₃ ends, before relaxing and in one cell of its face, in Te, Bi at 1.7 Å", "Ba₄Sb₂O ends, before relaxing and in one cell of its face, in Ba, Sb at 0.6 Å"], "other_endings": [], "bonding": "shortest distance across 3.50 Å (Ba–Te, the film's atom first); contacts within 1.17 times their covalent radii and 0.7 Å of both atoms' shortest: Ba–Te 8.4 per nm² at 3.50–3.89 Å", "structure": {"cell_A": [[0.0, 7.609, 0.0], [-10.983, -3.805, 0.0], [0.0, 0.0, 71.68]], "symbols": "Te Bi Te Bi Te Te Bi Te Bi Te Te Bi Te Bi Te Te Bi Te Bi Te Te Bi Te Bi Te Te Bi Te Bi Te Te Bi Te Bi Te Te Bi Te Bi Te Te Bi Te Bi Te Te Bi Te Bi Te Te Bi Te Bi Te Te Bi Te Bi Te Te Bi Te Bi Te Te Bi Te Bi Te Te Bi Te Bi Te Ba Sb Ba Ba O Sb Ba Ba Sb Ba Ba O Sb Ba Ba Sb Ba Ba O Sb Ba Ba Sb Ba Ba O Sb Ba Ba Sb Ba Ba O Sb Ba Ba Sb Ba Ba O Sb Ba Ba Sb Ba Ba O Sb Ba Ba Sb Ba Ba O Sb Ba Ba Sb Ba Ba O Sb Ba", "substrate_atoms": 75, "positions_from_the_learned_potential_A": [[-8.78, 0.0, 7.77], [-6.58, 1.27, 9.48], [-8.78, 2.54, 11.54], [-8.79, 0.0, 13.58], [-6.59, 1.27, 15.3], [-8.79, 2.54, 18.31], [-6.59, 3.8, 20.03], [-6.59, 1.27, 22.07], [-8.79, 2.54, 24.1], [-6.59, 3.8, 25.82], [-6.59, 1.27, 28.84], [-8.79, 2.54, 30.56], [-8.8, -0.01, 32.66], [-6.62, 1.25, 34.63], [-8.84, 2.55, 36.4], [-4.39, 0.0, 7.77], [-2.19, 1.27, 9.48], [-4.39, 2.54, 11.54], [-4.39, 0.0, 13.58], [-2.2, 1.27, 15.3], [-4.39, 2.54, 18.31], [-2.2, 3.8, 20.03], [-2.2, 1.27, 22.07], [-4.39, 2.54, 24.1], [-2.2, 3.8, 25.82], [-2.2, 1.27, 28.84], [-4.39, 2.54, 30.56], [-4.4, 0.03, 32.64], [-2.18, 1.25, 34.62], [-4.4, 2.53, 36.35], [-6.58, 3.81, 7.77], [-4.39, 5.08, 9.48], [-6.59, -1.26, 11.54], [-6.59, 3.8, 13.58], [-4.39, 5.07, 15.3], [-6.59, -1.27, 18.31], [-4.39, -0.0, 20.03], [-4.39, 5.07, 22.07], [-6.59, -1.27, 24.1], [-4.39, -0.0, 25.82], [-4.39, 5.07, 28.84], [-6.59, -1.27, 30.56], [-6.59, 3.8, 32.63], [-4.4, 5.02, 34.58], [-6.59, -1.27, 36.4], [-10.98, -3.8, 7.77], [-8.78, -2.53, 9.48], [-10.98, -1.26, 11.54], [-10.98, -3.8, 13.58], [-8.79, -2.54, 15.3], [-10.98, -1.27, 18.31], [-8.79, -0.0, 20.03], [-8.79, -2.54, 22.07], [-10.98, -1.27, 24.1], [-8.79, -0.0, 25.82], [-8.79, -2.54, 28.84], [-0.0, 2.54, 30.56], [-0.0, 7.6, 32.65], [-8.79, -2.51, 34.66], [-10.94, -1.26, 36.4], [-2.19, 3.81, 7.77], [-10.98, 1.27, 9.48], [-2.19, 6.34, 11.54], [-2.2, 3.8, 13.58], [-0.0, 5.07, 15.3], [-2.2, 6.34, 18.31], [-0.0, 7.61, 20.03], [-0.0, 5.07, 22.07], [-2.2, 6.34, 24.1], [-0.0, 7.61, 25.82], [-10.98, 1.27, 28.84], [-2.2, 6.34, 30.56], [-2.21, 3.8, 32.63], [-0.02, 5.09, 34.66], [-2.21, 6.34, 36.4], [-8.07, 0.63, 63.91], [-8.07, 4.43, 63.35], [-9.91, 2.53, 60.94], [-6.24, 2.53, 60.94], [-8.07, 0.63, 61.28], [-8.08, 4.44, 58.33], [-8.08, 0.63, 57.72], [-8.07, 4.44, 54.83], [-8.07, 0.63, 54.22], [-6.24, 2.53, 51.72], [-9.9, 2.53, 51.72], [-8.07, 4.44, 51.72], [-8.08, 0.63, 49.22], [-8.08, 4.44, 48.62], [-8.07, 0.63, 45.72], [-8.07, 4.43, 45.12], [-9.89, 2.53, 42.65], [-6.22, 2.53, 42.59], [-8.07, 0.63, 42.96], [-8.08, 4.47, 40.19], [-8.11, 0.5, 39.26], [-4.41, 4.44, 63.91], [-4.41, 0.63, 63.35], [-6.24, -1.27, 60.94], [-2.58, 6.34, 60.94], [-4.41, 4.44, 61.28], [-4.42, 0.63, 58.33], [-4.41, 4.44, 57.72], [-4.41, 0.63, 54.83], [-4.41, 4.43, 54.22], [-2.58, 6.34, 51.72], [-6.24, -1.27, 51.72], [-4.41, 0.63, 51.72], [-4.42, 4.44, 49.22], [-4.41, 0.63, 48.62], [-4.41, 4.44, 45.72], [-4.41, 0.63, 45.12], [-6.24, -1.28, 42.68], [-2.57, 6.33, 42.68], [-4.41, 4.43, 43.02], [-4.41, 0.55, 40.17], [-4.4, 4.71, 39.15], [-0.75, 0.63, 63.91], [-0.75, 4.43, 63.35], [-2.58, 2.53, 60.94], [-9.9, -1.27, 60.94], [-0.75, 0.63, 61.28], [-0.75, 4.44, 58.33], [-0.75, 0.63, 57.72], [-0.75, 4.44, 54.83], [-0.75, 0.63, 54.22], [-9.9, -1.27, 51.72], [-2.58, 2.53, 51.72], [-0.75, 4.44, 51.72], [-0.75, 0.63, 49.22], [-0.75, 4.44, 48.62], [-0.75, 0.63, 45.72], [-0.75, 4.43, 45.12], [-2.59, 2.54, 42.59], [-9.92, -1.27, 42.65], [-0.76, 0.64, 42.99], [-0.74, 4.48, 40.19], [-0.71, 0.49, 39.24]], "relaxed_positions_A": [[-8.78, 0.0, 7.77], [-6.58, 1.27, 9.48], [-8.78, 2.54, 11.54], [-8.79, 0.0, 13.58], [-6.59, 1.27, 15.3], [-8.79, 2.54, 18.31], [-6.59, 3.8, 20.03], [-6.59, 1.27, 22.07], [-8.79, 2.54, 24.1], [-6.59, 3.8, 25.82], [-6.59, 1.27, 28.84], [-8.79, 2.54, 30.56], [-8.79, -0.01, 32.64], [-6.61, 1.24, 34.65], [-8.83, 2.59, 36.44], [-4.39, 0.0, 7.77], [-2.19, 1.27, 9.48], [-4.39, 2.54, 11.54], [-4.39, 0.0, 13.58], [-2.2, 1.27, 15.3], [-4.39, 2.54, 18.31], [-2.2, 3.8, 20.03], [-2.2, 1.27, 22.07], [-4.39, 2.54, 24.1], [-2.2, 3.8, 25.82], [-2.2, 1.27, 28.84], [-4.39, 2.54, 30.56], [-4.4, 0.03, 32.65], [-2.17, 1.24, 34.65], [-4.4, 2.46, 36.39], [-6.58, 3.81, 7.77], [-4.39, 5.08, 9.48], [-6.59, -1.26, 11.54], [-6.59, 3.8, 13.58], [-4.39, 5.07, 15.3], [-6.59, -1.27, 18.31], [-4.39, 0.0, 20.03], [-4.39, 5.07, 22.07], [-6.59, -1.27, 24.1], [-4.39, 0.0, 25.82], [-4.39, 5.07, 28.84], [-6.59, -1.27, 30.56], [-6.58, 3.8, 32.64], [-4.39, 5.0, 34.58], [-6.6, -1.29, 36.43], [-10.98, -3.8, 7.77], [-8.78, -2.53, 9.48], [-10.98, -1.26, 11.54], [-10.98, -3.8, 13.58], [-8.79, -2.54, 15.3], [-10.98, -1.27, 18.31], [-8.79, 0.0, 20.03], [-8.79, -2.54, 22.07], [-10.98, -1.27, 24.1], [-8.79, 0.0, 25.82], [-8.79, -2.54, 28.84], [0.0, 2.54, 30.56], [-0.0, 7.6, 32.64], [-8.79, -2.5, 34.68], [-10.96, -1.21, 36.43], [-2.19, 3.81, 7.77], [-10.98, 1.27, 9.48], [-2.19, 6.34, 11.54], [-2.2, 3.8, 13.58], [0.0, 5.07, 15.3], [-2.2, 6.34, 18.31], [0.0, 7.61, 20.03], [0.0, 5.07, 22.07], [-2.2, 6.34, 24.1], [0.0, 7.61, 25.82], [-10.98, 1.27, 28.84], [-2.2, 6.34, 30.56], [-2.21, 3.8, 32.63], [0.02, 5.11, 34.67], [-2.2, 6.31, 36.42], [-8.07, 0.62, 63.73], [-8.07, 4.41, 63.18], [-9.9, 2.51, 60.77], [-6.23, 2.51, 60.77], [-8.07, 0.61, 61.1], [-8.07, 4.42, 58.15], [-8.07, 0.61, 57.55], [-8.07, 4.42, 54.65], [-8.07, 0.61, 54.05], [-6.24, 2.52, 51.55], [-9.9, 2.52, 51.55], [-8.07, 4.42, 51.55], [-8.07, 0.61, 49.05], [-8.07, 4.42, 48.45], [-8.07, 0.61, 45.55], [-8.07, 4.42, 44.95], [-9.89, 2.51, 42.51], [-6.23, 2.52, 42.48], [-8.07, 0.61, 42.73], [-8.06, 4.42, 39.96], [-8.08, 0.52, 39.24], [-4.41, 4.42, 63.73], [-4.41, 0.61, 63.18], [-6.24, -1.29, 60.77], [-2.57, 6.32, 60.77], [-4.4, 4.42, 61.1], [-4.41, 0.61, 58.15], [-4.41, 4.42, 57.55], [-4.41, 0.61, 54.65], [-4.41, 4.42, 54.05], [-2.58, 6.32, 51.55], [-6.24, -1.29, 51.55], [-4.41, 0.61, 51.55], [-4.41, 4.42, 49.05], [-4.41, 0.61, 48.45], [-4.41, 4.42, 45.55], [-4.41, 0.61, 44.95], [-6.24, -1.29, 42.53], [-2.58, 6.32, 42.53], [-4.41, 4.42, 42.8], [-4.41, 0.59, 39.96], [-4.41, 4.63, 39.14], [-0.74, 0.62, 63.73], [-0.75, 4.41, 63.18], [-2.58, 2.51, 60.77], [-9.9, -1.29, 60.77], [-0.74, 0.61, 61.1], [-0.75, 4.42, 58.15], [-0.75, 0.61, 57.55], [-0.75, 4.42, 54.65], [-0.75, 0.61, 54.05], [-9.9, -1.29, 51.55], [-2.58, 2.52, 51.55], [-0.75, 4.42, 51.55], [-0.75, 0.61, 49.05], [-0.75, 4.42, 48.45], [-0.75, 0.61, 45.55], [-0.75, 4.42, 44.95], [-2.59, 2.52, 42.48], [-9.91, -1.3, 42.51], [-0.75, 0.61, 42.75], [-0.76, 4.42, 39.96], [-0.74, 0.52, 39.22]], "largest_force_eV_per_A": 0.059}, "notes_on_the_results": {"warnings": ["Spin–orbit coupling may close or invert Bi₂Te₃'s gap, so its edges may be out by a few tenths of an eV.", "The slab of Ba₄Sb₂O carries a field. The values are less sure for that.", "The comparison with measurements had no search of the whole zone, and took every spin–orbit shift from r²SCAN, so it doesn't test how the edges of Bi₂Te₃ are found here."], "why_null": "Values of valence_offset_eV, conduction_offset_eV, interface_dipole_eV and alignment that aren't known to be sound are left out."}, "run_times": ["structure search with the learned potential PET-MAD and D3 (138 atoms): 157 s on 16 vCPUs (Intel Xeon).", "r²SCAN+rVV10 potentials and edges of a bulk crystal in our DFT code, 2 runs (5 to 7 atoms): 7 s each on 16 vCPUs (AMD EPYC).", "HSE06 band edges of a bulk crystal in our DFT code, 2 runs (5 to 7 atoms): 7 to 10 s each on 16 vCPUs (AMD EPYC).", "r²SCAN+rVV10 relaxation of a slab in our DFT code, 3 runs (63 to 138 atoms): 39 to 1,316 s each on 16 vCPUs (AMD EPYC).", "r²SCAN+rVV10 single point of a slab in our DFT code, 3 runs (63 to 138 atoms): 59 to 767 s each on 16 vCPUs (AMD EPYC, Intel Xeon).", "HSE06 band edges of Bi₂Te₃, at listed points and over the zone, in our DFT code (5 atoms): 14 s on 16 vCPUs (AMD EPYC).", "HSE06 band edges of Bi₂Te₃ over the zone, without and with spin–orbit coupling, each started from r²SCAN, in our DFT code (5 atoms): 174 s on 16 vCPUs (Intel Xeon).", "HSE06 band edges of Ba₄Sb₂O, at listed points and over the zone, in our DFT code (7 atoms): 13 s on 16 vCPUs (Intel Xeon)."]}